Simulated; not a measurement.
{"title": "Li dissolved in ordered Ti₂CN", "series": ["Guests in ordered Ti₂CN, between the sites", "Guests in ordered Ti₂CN, on the Ti site", "Li in conducting nitrides, between the sites", "Li in conducting nitrides, on a metal's site"], "method": "Plane-wave PAW DFT in our DFT code, in a neutral periodic cell of the ideal crystal, of fixed size, at 0 K, with no zero-point energy or spin–orbit coupling. The learned potential PET-OMat-S 1.0 proposed starting structures, and gives none of the values. r²SCAN relaxed them with quicker settings: a 2×2×2 k-mesh, a smearing of 0.2 eV, coarser grids, larger cores for a host's late metals, and plane waves that fade out around 390 eV. r²SCAN's energies are single points at those structures, on a 6×6×6 mesh (interpolated from a coarser one) with that cutoff at 510 eV and a search for lower electronic and magnetic states, and are extrapolated from a smearing of 0.1 eV to none. PBEsol, RPBE and optB86b-vdW gave single points on the coarse mesh, with spin only where r²SCAN has moments and with those structures stretched to each one's own lattice, and take r²SCAN's correction for the mesh.", "definitions": "A solution energy is that of putting one guest atom in the crystal, and is positive where that costs energy. The guest comes from body-centred cubic Li. A removed host atom joins its own pure element (hexagonal close-packed Ti; diamond; N₂ gas), so energies for different sites aren't for one equilibrium. A relaxation volume is by how much the defect would swell the crystal at a fixed shape (which the bulk modulus also assumes), from the cell's pressure. The strain energy is roughly what that swelling would take off the solution energy, and hasn't been taken off.", "known_errors": "These solution energies haven't been checked against measurements. In tests, a final mesh 1.6 times as dense moved 9 solution energies by 0.03 eV on average (0.9% of their size, and 0.06 eV at most). Cells of twice the size moved 15 solution energies by 0.05 eV on average (1.4% of their size, and 0.19 eV at most). VASP in our DFT code's place moved 9 solution energies by 0.01 eV on average (0.3% of their size, and 0.03 eV at most).", "host": {"name": "ordered Ti₂CN", "structure": "rock salt with C and N in the γ-LiFeO₂ order, as a model of the random alloy", "space_group": "I4_1/amd (141)", "r²SCAN lattice constants, Å": [4.272, 4.272, 8.582], "r²SCAN bulk modulus, GPa": 280, "supercell": "128 sites, at least 12.08 Å from their images", "formation energy, eV per atom": {"r²SCAN": -1.54, "PBEsol": -1.47, "RPBE": -1.24, "optB86b-vdW": -1.49}, "r²SCAN mean Bader charges, e": {"Ti": 1.83, "C": -1.9, "N": -1.76}}, "sites": {"on the Ti site": {"solution energy, eV": {"against pure Ti": {"r²SCAN": 3.06, "PBEsol": 3.36, "RPBE": 2.89, "optB86b-vdW": 3.16}}, "agreement": "r²SCAN, PBEsol, RPBE and optB86b-vdW put it from 2.89 to 3.36 eV, a spread of 15% of r²SCAN's value.", "in r²SCAN": {"guest's nearest atoms' distances, Å": {"C": [2.18, 2.18, 2.21], "N": [2.19, 2.2, 2.21]}, "guest's Bader charge, e": 0.88, "guest's Bader volume, Å³": 2.7, "guest's moment, μB": 0.0, "relaxation volume, Å³": -0.9, "those distances in the perfect crystal, Å": {"C": [2.12, 2.14, 2.14], "N": [2.14, 2.14, 2.17]}, "guest's distance from the site, Å": 0.04, "largest move of a host atom, Å": 0.07, "strain energy of the fixed cell, eV": 0.0, "atoms around the guest (x y z from it, Å)": "C 0.00 2.18 0.01; C 0.00 -2.18 0.01; N 0.00 0.00 -2.19; N 2.20 0.00 0.01; N -2.21 0.00 0.01; C 0.00 0.00 2.21; Ti 0.00 2.11 -2.09; Ti 0.00 -2.12 -2.09; Ti 0.00 2.11 2.10; Ti 0.00 -2.11 2.10; Ti 2.11 2.10 0.00; Ti 2.11 -2.10 0.00; Ti -2.11 2.10 0.00; Ti -2.11 -2.10 0.00; Ti 2.10 0.00 -2.13; Ti -2.10 0.00 -2.13; Ti 2.11 0.00 2.15; Ti -2.11 0.00 2.15"}}, "added, as an interstitial": {"solution energy, eV": {"r²SCAN": 4.05, "PBEsol": 4.04, "RPBE": 3.97, "optB86b-vdW": 3.97}, "agreement": "r²SCAN, PBEsol, RPBE and optB86b-vdW put it from 3.97 to 4.05 eV, a spread of 2% of r²SCAN's value.", "in r²SCAN": {"form": "The guest lies off the sites, 1.78 Å from the nearest.", "guest's nearest atoms' distances, Å": {"N": [1.81, 1.81], "C": [1.92, 1.92], "Ti": [2.05, 2.05, 2.12, 2.12]}, "guest's Bader charge, e": 0.77, "guest's Bader volume, Å³": 2.0, "guest's moment, μB": 0.0, "relaxation volume, Å³": 8.6, "atoms around the guest (x y z from it, Å)": "N 1.08 -0.96 1.08; N -1.08 -0.96 -1.08; C -1.07 1.19 1.07; C 1.07 1.19 -1.07; Ti -1.24 -1.06 1.24; Ti 1.24 -1.06 -1.24; Ti 1.16 1.35 1.15; Ti -1.16 1.35 -1.16; Ti 1.07 -3.08 1.05; Ti -1.07 -3.08 -1.05; C -1.08 -3.10 1.08; C 1.08 -3.10 -1.08", "strain energy of the fixed cell, eV": 0.05}}}, "run_times": ["r²SCAN relaxation of the perfect supercell, in our DFT code (128 atoms): 63 s on 16 vCPUs (AMD EPYC).", "r²SCAN single points at the full cutoff, on the fine mesh with a search for lower electronic states, and on the coarse mesh, in our DFT code (128 atoms): 909 s on 16 vCPUs (AMD EPYC).", "single points in PBEsol, RPBE, optB86b-vdW, in our DFT code (128 atoms): 143 s on 8 vCPUs (AMD EPYC).", "relaxations of a reference crystal or molecule in each functional, in our DFT code, 10 runs (2 to 8 atoms): 4 to 119 s each on 8 vCPUs (AMD EPYC).", "a search for single sites' forms with the learned potential PET-OMat-S 1.0, which only proposes structures (128 atoms): 92 s on 4 vCPUs (AMD EPYC).", "r²SCAN relaxations of one site, in our DFT code (128 atoms): 85 s on 8 vCPUs (AMD EPYC).", "r²SCAN single points at the full cutoff, on the fine mesh with a search for lower electronic states, and on the coarse mesh, in our DFT code, 4 runs (128 to 129 atoms): 38 to 44 s each on one H100.", "single points in PBEsol, RPBE, optB86b-vdW, in our DFT code, 2 runs (128 to 129 atoms): 12 to 30 s each on one H100.", "a search for forms and paths with the learned potential PET-OMat-S 1.0, which only proposes structures (129 atoms): 352 s on 8 vCPUs (Intel Xeon).", "a stretch of the search for the lowest path, which is many r²SCAN relaxations and elastic bands, in our DFT code (129 atoms): 83 s on one H100."]}